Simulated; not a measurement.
{"title": "Y dissolved in tetragonal W₂N", "series": ["Guests in tetragonal W₂N, on the W site", "Y in conducting nitrides, on a metal's site"], "method": "Plane-wave PAW DFT in our DFT code, in a neutral periodic cell of the ideal crystal, of fixed size, at 0 K, with no zero-point energy or spin–orbit coupling. The learned potentials PET-MAD-S 1.6 and PET-OMat-S 1.0 proposed starting structures, and give none of the values. r²SCAN relaxed them with quicker settings: a 2×2×2 k-mesh, a smearing of 0.2 eV, coarser grids, larger cores for a host's late metals, and plane waves that fade out around 390 eV. r²SCAN's energies are single points at those structures, on a 6×6×6 mesh (interpolated from a coarser one) with that cutoff at 510 eV and a search for lower electronic and magnetic states, and are extrapolated from a smearing of 0.1 eV to none. PBEsol, RPBE and optB86b-vdW gave single points on the coarse mesh, with spin only where r²SCAN has moments and with those structures stretched to each one's own lattice, and take r²SCAN's correction for the mesh.", "definitions": "A solution energy is that of putting one guest atom in the crystal, and is positive where that costs energy. The guest comes from hexagonal close-packed Y. A removed host atom joins its own pure element (body-centred cubic W; N₂ gas), so energies for different sites aren't for one equilibrium. A relaxation volume is by how much the defect would swell the crystal at a fixed shape (which the bulk modulus also assumes), from the cell's pressure. The strain energy is roughly what that swelling would take off the solution energy, and hasn't been taken off.", "known_errors": "These solution energies haven't been checked against measurements. In tests, a final mesh 1.6 times as dense moved 9 solution energies by 0.03 eV on average (0.9% of their size, and 0.06 eV at most). Cells of twice the size moved 15 solution energies by 0.05 eV on average (1.4% of their size, and 0.19 eV at most). VASP in our DFT code's place moved 9 solution energies by 0.01 eV on average (0.3% of their size, and 0.03 eV at most).", "host": {"name": "tetragonal W₂N", "structure": "β-Mo₂N type, which is rock salt with ordered vacancies on half the nitrogen sites", "space_group": "I4_1/amd (141)", "r²SCAN lattice constants, Å": [4.288, 4.288, 7.86], "r²SCAN bulk modulus, GPa": 364, "supercell": "96 sites, at least 11.63 Å from their images", "formation energy, eV per atom": {"r²SCAN": -0.11, "PBEsol": -0.22, "RPBE": 0.06, "optB86b-vdW": -0.2}, "r²SCAN mean Bader charges, e": {"W": 0.84, "N": -1.68}}, "sites": {"on the W site": {"solution energy, eV": {"against pure W": {"r²SCAN": -1.31, "PBEsol": -1.31, "RPBE": -1.29, "optB86b-vdW": -1.4}}, "agreement": "r²SCAN, PBEsol, RPBE and optB86b-vdW put it from -1.40 to -1.29 eV, a spread of 8% of r²SCAN's value.", "in r²SCAN": {"guest's nearest atoms' distances, Å": {"N": [2.25, 2.25, 2.29]}, "guest's Bader charge, e": 1.54, "guest's Bader volume, Å³": 12.0, "guest's moment, μB": 0.0, "relaxation volume, Å³": 8.4, "those distances in the perfect crystal, Å": {"N": [2.11, 2.15, 2.15], "W": [2.72, 2.72]}, "guest's distance from the site, Å": 0.04, "largest move of a host atom, Å": 0.23, "strain energy of the fixed cell, eV": 0.07, "atoms around the guest (x y z from it, Å)": "N 0.00 2.25 -0.13; N 0.00 -2.25 -0.13; N 0.00 0.00 -2.29; W -2.34 0.00 1.76; W 2.34 0.00 1.76; W -2.18 0.00 -2.05; W 2.18 0.00 -2.05; W 0.00 -2.25 2.01; W 0.00 2.25 2.01; W 0.00 -2.12 -2.26; W 0.00 2.12 -2.26; W -2.16 2.21 -0.35; W -2.16 -2.21 -0.35; W 2.17 2.21 -0.35; W 2.17 -2.21 -0.35; N -2.13 2.13 1.77; N -2.13 -2.13 1.77; N 2.14 2.13 1.77; N 2.14 -2.13 1.77"}}}, "notes_on_the_results": {"doubts": ["In r²SCAN this ideal crystal would gain by forming vacancies at any chemical potentials, so a real one probably differs from it, and nothing is given for an equilibrium."]}, "run_times": ["r²SCAN relaxation of the perfect supercell, in our DFT code (96 atoms): 58 s on 16 vCPUs (AMD EPYC).", "r²SCAN single points at the full cutoff, on the fine mesh with a search for lower electronic states, and on the coarse mesh, in our DFT code (96 atoms): 834 s on 16 vCPUs (AMD EPYC).", "single points in PBEsol, RPBE, optB86b-vdW, in our DFT code (96 atoms): 110 s on 8 vCPUs (AMD EPYC).", "relaxations of a reference crystal or molecule in each functional, in our DFT code, 8 runs (1 to 6 atoms): 8 to 37 s each on 8 vCPUs (AMD EPYC).", "a search for single sites' forms with the learned potential PET-MAD-S 1.6, which only proposes structures (96 atoms): 52 s on 4 vCPUs (AMD EPYC).", "r²SCAN relaxations of one site, in our DFT code (96 atoms): 80 s on 8 vCPUs (AMD EPYC 9755).", "r²SCAN single points at the full cutoff, on the fine mesh with a search for lower electronic states, and on the coarse mesh, in our DFT code (96 atoms): 44 s on one H100.", "single points in PBEsol, RPBE, optB86b-vdW, in our DFT code (96 atoms): 13 s on one H100."]}